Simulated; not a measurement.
{"property": "how strain changes a point defect's energies", "host": "wurtzite AlN", "formula": "AlN", "defect": "Fe on a site of Al", "symbol": "Fe_Al", "method": "Plane-wave PAW DFT, in a supercell of 300 sites with one k-point at Γ, Gaussian smearing of 0.01 eV and no symmetry, at 0 K and without vibrations, dispersion or spin–orbit coupling. Each charge starts from its own lowest site, structure and spin, which a search of many sites, rebonded shapes and random moves had found in r²SCAN and HSE06, without strain and with an older build. HSE06 relaxed the atoms to 0.005 eV/Å without strain, and to 0.01 at each strain of the series. DD-r²SCAN and r²SCAN each moved the atoms again, without strain. Each method has its own lattice and elastic constants, and its cutoff's middle is 510 eV in HSE06, 570 eV in DD-r²SCAN and 570 eV in r²SCAN. DD-r²SCAN is a dielectric-dependent global hybrid on r²SCAN, whose 23.6% of exact exchange is the inverse of r²SCAN's optical permittivity. G₀W₀ gives only the slope of the host's gap, on r²SCAN's orbitals and lattice and among 6×6×2 k-points, and warned that its gap or screening isn't converged. Each relaxed cell was searched for lower electronic states, with an open shell's net spin held. A strained one starts from the unstrained structure and magnetic order, so another form may come lower under strain. Dipoles come from the stress less the perfect supercell's, averaged over the defect's own symmetry. Charged formation energies have Kumagai and Oba's correction, with r²SCAN's static permittivity and its slope in the strain. Their dipoles take the band edge's own slope, in place of the program's estimated offset.", "known_error": "Against measurements, and as a share of their mean size, HSE06 missed the volumes of 12 dopants in Si, Ge, GaAs and diamond by 20% on average, the pressure shifts of 16 levels in Si, Ge, GaAs and InP by 19%, and the traceless dipoles of 6 defects in Si and diamond by 26%, with every clear sign right. Most of those levels' shifts are largely the band's own. No other host was checked, and so no oxide or nitride.", "definitions": "Strain and stress are positive in tension. The conventional cell's a lies along x and its b in the plane of x and y, and tensors are listed as xx, yy, zz, yz, xz and xy. The elastic dipole is minus the formation energy's slope in the strain, with the atoms' chemical potentials fixed. The relaxation volume is that energy's slope in the pressure, where 1 Å³ is 6.24 meV/GPa. It's the crystal's change of volume at a fixed number of sites. An atom's listed neighbours are only its nearest, and may leave out bonds that are over about a tenth longer. A charged defect's values depend on where its electrons go, and have the Fermi level tied to the valence band's top unless they name the conduction band. Where a strain splits either edge, dipoles and slopes take its mean, while the series takes the highest valence state and the lowest conduction one. Under biaxial strain the crystal is a film on the named plane with a free face, and under uniaxial stress a bar along the named direction with free sides, both by linear elasticity. The values hold only for the printed form and its copies under the host's symmetry. Any form on an unlike site or along an unlike bond (basal instead of along c, or the reverse) wasn't strained, though it can lie close in energy and have slopes of the other sign.", "notes": [], "host_crystal": {"space_group": "P6_3mc", "a_b_c_Å": {"HSE06": [3.105, 3.105, 4.968], "DD-r²SCAN": [3.094, 3.094, 4.951], "r²SCAN": [3.107, 3.107, 4.979]}, "volume_per_atom_Å3": {"HSE06": 10.37, "DD-r²SCAN": 10.26, "r²SCAN": 10.41}, "bulk_modulus_GPa": {"HSE06": 212, "DD-r²SCAN": 220, "r²SCAN": 210}, "elastic_constants_in_HSE06_GPa": {"C11": 406, "C12": 140, "C13": 110, "C33": 381, "C44": 123, "C66": 133}, "band_gap_eV": {"HSE06": 5.62, "DD-r²SCAN": 6.79, "r²SCAN": 4.91}, "gap_under_pressure_meV_per_GPa": {"HSE06": 43.7, "DD-r²SCAN": 43.8, "r²SCAN": 42.1, "G₀W₀": 47.5}, "dipole_to_add_per_unit_charge_for_the_conduction_band_in_HSE06_eV": [12.2, 12.2, 4.4, 0.0, 0.0, 0.0]}, "states": [{"charge": 1, "net_spin_μB": 4, "structure_in_HSE06": {"point_group_within_0.04_Å": "3m", "in_words": "One Fe has 4 N at 1.89 to 1.91 Å, and lies on a site of Al, which in the perfect crystal has 4 neighbours at a mean 1.89 Å. The largest moments, in μB, are 3.57 on Fe, 0.14 on N, 0.14 on N and 0.14 on N.", "nearest_atoms_Å": ["Fe 0.00 0.00 0.00", "N 0.00 0.00 1.89", "N 0.00 1.83 -0.54", "N 1.58 -0.92 -0.54", "N -1.58 -0.92 -0.54"]}, "Bader_charges_and_volumes_in_HSE06": "Fe +1.60 e and 8.8 Å³; the perfect host's Al +2.48 e and 3.7 Å³; the perfect host's N -2.48 e and 17.0 Å³", "elastic_dipole_eV": {"HSE06": [1.0, 1.0, 3.1, 0.0, 0.0, 0.0], "DD-r²SCAN": [1.6, 1.6, 3.8, 0.0, 0.0, 0.0], "r²SCAN": [0.7, 0.7, 3.1, 0.0, 0.0, 0.0]}, "relaxation_volume_Å3": {"HSE06": 1.3, "DD-r²SCAN": 1.7, "r²SCAN": 1.2}, "relaxation_volume_with_the_Fermi_level_at_the_conduction_band_Å3": {"HSE06": 8.3, "DD-r²SCAN": 8.8, "r²SCAN": 8.0}, "slopes_of_the_formation_energy": {"meV_per_%_of_biaxial_strain": {"(0 0 1)": {"HSE06": -1, "DD-r²SCAN": -10, "r²SCAN": 4}}, "meV_per_%_of_strain_under_uniaxial_stress": {"[1 0 0]": {"HSE06": 0, "DD-r²SCAN": -4, "r²SCAN": 1}}}}, {"charge": 0, "net_spin_μB": 5, "structure_in_HSE06": {"point_group_within_0.04_Å": "3m", "in_words": "One Fe has 4 N at 1.95 to 1.97 Å, and lies on a site of Al, which in the perfect crystal has 4 neighbours at a mean 1.89 Å. The largest moments, in μB, are 4.02 on Fe, 0.16 on N, 0.16 on N and 0.16 on N.", "nearest_atoms_Å": ["Fe 0.00 0.00 0.00", "N 1.61 -0.93 -0.60", "N -1.61 -0.93 -0.60", "N 0.00 1.86 -0.60", "N 0.00 0.00 1.97"]}, "Bader_charges_and_volumes_in_HSE06": "Fe +1.60 e and 9.1 Å³", "elastic_dipole_eV": {"HSE06": [3.7, 3.7, 3.3, 0.0, 0.0, 0.0], "DD-r²SCAN": [4.1, 4.1, 3.6, 0.0, 0.0, 0.0], "r²SCAN": [3.5, 3.5, 3.3, 0.0, 0.0, 0.0]}, "relaxation_volume_Å3": {"HSE06": 2.7, "DD-r²SCAN": 2.8, "r²SCAN": 2.6}, "slopes_of_the_formation_energy": {"meV_per_%_of_biaxial_strain": {"(0 0 1)": {"HSE06": -56, "DD-r²SCAN": -61, "r²SCAN": -52}}, "meV_per_%_of_strain_under_uniaxial_stress": {"[1 0 0]": {"HSE06": -20, "DD-r²SCAN": -22, "r²SCAN": -18}}}}, {"charge": -1, "net_spin_μB": 4, "structure_in_HSE06": {"point_group_within_0.04_Å": "3m", "in_words": "One Fe has 4 N at 2.02 to 2.07 Å, and lies on a site of Al, which in the perfect crystal has 4 neighbours at a mean 1.89 Å. The largest moments, in μB, are 3.50 on Fe.", "nearest_atoms_Å": ["Fe 0.00 0.00 0.00", "N 0.00 1.92 -0.61", "N 1.67 -0.98 -0.63", "N -1.67 -0.98 -0.63", "N 0.00 0.01 2.07"]}, "Bader_charges_and_volumes_in_HSE06": "Fe +1.22 e and 10.5 Å³", "elastic_dipole_eV": {"HSE06": [10.6, 10.6, 0.5, 0.0, 0.0, 0.0], "DD-r²SCAN": [11.3, 11.3, 0.7, 0.0, 0.0, 0.0], "r²SCAN": [9.8, 9.8, -0.2, 0.0, 0.0, 0.0]}, "relaxation_volume_Å3": {"HSE06": 5.1, "DD-r²SCAN": 5.3, "r²SCAN": 4.6}, "relaxation_volume_with_the_Fermi_level_at_the_conduction_band_Å3": {"HSE06": -1.8, "DD-r²SCAN": -1.7, "r²SCAN": -2.1}, "slopes_of_the_formation_energy": {"meV_per_%_of_biaxial_strain": {"(0 0 1)": {"HSE06": -209, "DD-r²SCAN": -222, "r²SCAN": -196}}}}], "levels": [{"transition": "(+1/0)", "above_the_valence_band_eV": {"HSE06": 0.43, "DD-r²SCAN": 0.73, "r²SCAN": 0.36}, "growth_of_its_distance_from_the_valence_band_meV_per_GPa": {"HSE06": 9, "DD-r²SCAN": 7, "r²SCAN": 9}, "growth_of_its_distance_from_the_conduction_band_meV_per_GPa": {"HSE06": 35, "DD-r²SCAN": 37, "r²SCAN": 33}}, {"transition": "(0/-1)", "above_the_valence_band_eV": {"HSE06": 3.36, "DD-r²SCAN": 3.99, "r²SCAN": 3.1}, "growth_of_its_distance_from_the_valence_band_meV_per_GPa": {"HSE06": 15, "DD-r²SCAN": 15, "r²SCAN": 12}, "growth_of_its_distance_from_the_conduction_band_meV_per_GPa": {"HSE06": 29, "DD-r²SCAN": 28, "r²SCAN": 30}}], "agreement_of_the_methods": "Each of the defect's volumes and slopes has 3 methods. Of the 14 that aren't close to zero, they differ on the sign of 1 (the biaxial slope for the charge +1 on (0 0 1)), and their range is a median 14% of the largest size. They agree on the order of the charges' volumes.", "series_in_HSE06": {"hydrostatic_pressure": {"volume_change_%": [-1.5, 0.0, 1.5], "pressure_GPa": [3.27, 0.0, -3.08], "band_gap_eV": [5.761, 5.623, 5.485], "charge_+1": {"change_in_formation_energy_meV": [27, 0, -27], "the_same_at_the_conduction_band_meV": [165, 0, -165], "mean_distance_from_Fe_to_its_4_nearest_N_Å": [1.891, 1.902, 1.912]}, "charge_0": {"change_in_formation_energy_meV": [55, 0, -53], "mean_distance_from_Fe_to_its_4_nearest_N_Å": [1.946, 1.955, 1.965]}, "charge_-1": {"change_in_formation_energy_meV": [101, 0, -101], "mean_distance_from_Fe_to_its_4_nearest_N_Å": [2.027, 2.039, 2.05]}, "(+1/0)_above_the_valence_band_eV": [0.453, 0.425, 0.399], "(0/-1)_above_the_valence_band_eV": [3.41, 3.363, 3.316]}, "biaxial_strain_on_(0 0 1)": {"strain_%": [-2.0, -1.0, 0.0, 1.0, 2.0], "stress_GPa": [-10.51, -5.05, 0.0, 4.65, 8.92], "volume_change_per_unit_strain": 1.42, "band_gap_eV": [6.014, 5.84, 5.623, 5.405, 5.189], "rise_of_the_valence_top_beyond_its_mean_slope_meV": [28, -2, 0, -4, -15], "charge_+1": {"change_in_formation_energy_meV": [21, -3, 0, -8, -25], "the_same_at_the_conduction_band_meV": [412, 214, 0, -225, -459], "mean_distance_from_Fe_to_its_4_nearest_N_Å": [1.88, 1.891, 1.902, 1.912, 1.924]}, "charge_0": {"change_in_formation_energy_meV": [102, 54, 0, -57, -117], "mean_distance_from_Fe_to_its_4_nearest_N_Å": [1.936, 1.945, 1.955, 1.965, 1.975]}, "charge_-1": {"change_in_formation_energy_meV": [374, 208, 0, -208, -415], "mean_distance_from_Fe_to_its_4_nearest_N_Å": [2.013, 2.026, 2.039, 2.052, 2.066]}, "(+1/0)_above_the_valence_band_eV": [0.507, 0.482, 0.425, 0.376, 0.334], "(0/-1)_above_the_valence_band_eV": [3.635, 3.518, 3.363, 3.212, 3.065]}, "uniaxial_stress_along_[1 0 0]": {"strain_%": [-1.0, 0.0, 1.0], "stress_GPa": [-3.53, 0.0, 3.35], "volume_change_per_unit_strain": 0.51, "band_gap_eV": [5.698, 5.623, 5.544], "charge_+1": {"change_in_formation_energy_meV": [-2, 0, -3], "the_same_at_the_conduction_band_meV": [74, 0, -81], "mean_distance_from_Fe_to_its_4_nearest_N_Å": [1.898, 1.902, 1.905]}, "charge_0": {"change_in_formation_energy_meV": [18, 0, -21], "mean_distance_from_Fe_to_its_4_nearest_N_Å": [1.952, 1.955, 1.959]}, "charge_-1": {"change_in_formation_energy_meV": [65, 0], "mean_distance_from_Fe_to_its_4_nearest_N_Å": [2.034, 2.039, 2.043]}, "(+1/0)_above_the_valence_band_eV": [0.445, 0.425, 0.408], "(0/-1)_above_the_valence_band_eV": [3.41, 3.363, 3.316]}}, "run_times": ["HSE06 relaxation and search for lower states of the perfect supercell, in the DFT code (300 atoms): 30 s on one H100.", "HSE06 relaxation and search for lower states, in the DFT code, 3 runs (300 atoms): 31 to 61 s each on one H200.", "HSE06 relaxations and searches for lower states under strain of the perfect supercell, in the DFT code, 3 runs (300 atoms): 50 to 97 s each on one H200.", "HSE06 relaxations and searches for lower states under strain, in the DFT code, 3 runs (300 atoms): 185 to 371 s each on one H200.", "DD-r²SCAN relaxation and search for lower states of the perfect supercell, in the DFT code (300 atoms): 43 s on one H200.", "DD-r²SCAN relaxation and search for lower states, in the DFT code, 3 runs (300 atoms): 46 to 95 s each on one H200.", "r²SCAN relaxation and search for lower states of the perfect supercell, in the DFT code (300 atoms): 66 s on 16 vCPUs (AMD EPYC).", "r²SCAN relaxation and search for lower states, in the DFT code, 3 runs (300 atoms): 154 to 416 s each on 16 vCPUs (AMD EPYC)."]}